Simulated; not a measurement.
{"subject": "Diffusion of C along the Σ27 (115)[1-10] symmetric tilt boundary of Cu (fcc)", "series": ["Solutes and the host's own atoms diffusing along the Σ27 (115)[1-10] symmetric tilt boundary of Cu (fcc), in which the moving element changes", "Diffusion of C along grain boundaries of Cu (fcc), in which the boundary changes", "Diffusion of C along the Σ27 (115)[1-10] symmetric tilt boundary of metals, in which the host changes"], "method": "Plane-wave PAW r²SCAN, at a cutoff of 450 eV, with no spin–orbit coupling, zero-point energy, tunnelling or entropy. The periodic cell has 216 sites and one defect, 7.6 Å from its images. Its size is fixed, as are the atoms at its second boundary, 12.5 Å away. The perfect crystal's cell has 108 sites, and meshes that are about as dense. A learned potential proposed the defect's forms and the hops between them, some of several atoms at once, within about 4.5 Å of the boundary. An optimiser of ours then relaxed on r²SCAN's forces the forms that might be lowest, and the forms and saddles of the lowest routes, aiming at 0.03 eV/Å, on 3 k-points and with a Gaussian smearing of 0.25 eV. Those runs had no spin. Hops in which atoms pass from site to site in a ring round the cell were left out. Each relaxed hop was traced from end to end, in steps that move no atom by more than about 1 Å, so a short one may have no points but its ends and its top. No frequencies were calculated. Each energy is a single point on 24 k-points, with a search for lower electronic states, extrapolated from a smearing of 0.15 eV. There the program solves a few k-points and interpolates to the rest, and the search's trials take a coarser mesh. The other methods are such single points on r²SCAN's deciding structures, on 24 k-points, scaled to their own volume of Cu: PBEsol (390 eV, lengths × 0.9964) and RPBE (390 eV, lengths × 1.0269). Lengths, charges and moments are r²SCAN's. A route is a chain of hops that carries C on without end, at least partly along the named direction, and its migration barrier is its highest point over that defect's lowest form. Each activation energy counts from the lowest state in its own cell, so where the boundary binds the mover it can have a higher one than the crystal and still carry more. An activation energy adds the cost of forming that defect from the lowest state of C in the same cell, with the host's atoms taken from or given to the perfect crystal. C was made to travel only as an interstitial.", "known_errors": "In random cases without a gap, a second search, twice as hard and on another potential, changed the easiest direction's value by 0.03 eV on average (2% of the mean value), and by over 0.1 eV in 4 of 32, and the other direction's by 0.02 eV on average (1% of the mean value), and by over 0.1 eV in 3 of 32. In tests, mostly of metals' grain boundaries, a new search in a cell of about twice the area changed the easiest direction's value by 0.15 eV on average (8% of the mean value), and by over 0.1 eV in 7 of 12, and the other direction's by 0.13 eV on average (6% of the mean value), and by over 0.1 eV in 3 of 11. One ordered boundary or interface at 0 K isn't a real one, which is more disordered and has many routes.", "lab_check": "This sort missed its lab check, of activation energies in metals. Differences between guests in one metal were off by 0.41 eV, or 148% of their measured size. Differences between metals' self-diffusion were off by 0.50 eV, or 54% of their measured size. Most guests' measurements are of the triple product, which includes segregation, and were compared with the route's top over the guest in the perfect crystal. The median of three of our higher-energy boundaries stood for a polycrystal. Each was taken in its easiest direction, though a real polycrystal needs the harder ones too.", "clean_boundary": {"method": "r²SCAN", "crystal": "fcc", "sigma": 27, "disorientation_deg": 31.59, "energy_J_m2": 0.767, "excess_volume_A": 0.1, "work_of_separation_J_m2": 3.08, "roomiest_hole_radius_A": 1.9, "roomiest_hole_radius_in_the_bulk_A": 1.79, "repeat_in_coincidence_cells": 2, "found_by": "A search of 4,129 trials on interatomic potentials, ranked by the learned PET-MAD, varied the grains' slide, the boundary's number of atoms and its repeat, at the crystal's composition. r²SCAN relaxed the lowest candidates, and this is the lowest of those that ended soundly, or the simplest that ties with it. Another form lies within 3% of its energy."}, "in_the_perfect_crystal": [{"defect": "C on a site", "searched": {"PET-MAD": {"starts": 5, "forms": 1}, "r²SCAN": {"forms": 1}}, "forms": [{"form": "A", "C": {"neighbours_A": {"Cu": [1.89, 1.89, 1.89, 1.89, 2.04]}, "next_atom_beyond_those_A": 2.96, "Voronoi_volume_A3": 9.7, "from_the_nearest_Cu_site_A": 1.55, "Bader_charge_e": -0.89}, "over_the_lowest_form_eV": {"r²SCAN": 0.0}}], "lowest_form_over_the_lowest_state_of_C_here_eV": {"r²SCAN": 1.0, "PBEsol": 1.09, "RPBE": 0.93}}, {"defect": "C as an interstitial", "searched": {"PET-MAD": {"starts": 19, "forms": 1, "paths": 3}, "r²SCAN": {"forms": 1, "paths": 1}}, "forms": [{"form": "A", "C": {"neighbours_A": {"Cu": [1.9, 1.91, 1.91, 1.91, 1.91, 1.91]}, "next_atom_beyond_those_A": 3.13, "Voronoi_volume_A3": 6.9, "Bader_charge_e": -1.01}, "over_the_lowest_form_eV": {"r²SCAN": 0.0}}], "lowest_form_over_the_lowest_state_of_C_here_eV": {"r²SCAN": 0.0, "PBEsol": 0.0, "RPBE": 0.0}, "main_hops": [{"hop": 1, "between_forms": ["A", "A"], "atoms_that_move_A": [["C", 2.53]], "C_at_the_top": {"neighbours_A": {"Cu": [1.78, 1.78, 2.07, 2.07, 2.08, 2.08]}, "next_atom_beyond_those_A": 2.88, "Voronoi_volume_A3": 7.6, "Bader_charge_e": -0.94}, "top_over_its_two_ends_eV": {"r²SCAN": [1.16, 1.16]}, "top_over_the_lowest_form_eV": {"r²SCAN": 1.16}}], "lowest_route_in_any_direction": {"hops_in_a_repeat": 1, "repeat_A": 2.53, "highest_hop": 1, "migration_barrier_eV": {"r²SCAN": 1.16, "PBEsol": 1.2, "RPBE": 1.06}}}], "at_the_boundary": [{"defect": "C on a site", "searched": {"PET-MAD": {"starts": 29, "forms": 12}, "r²SCAN": {"forms": 2}}, "forms": [{"form": "A", "C": {"height_A": 2.54, "neighbours_A": {"Cu": [1.94, 1.98, 1.99, 2.04, 2.05, 2.16, 2.21]}, "next_atom_beyond_those_A": 2.77, "Voronoi_volume_A3": 9.0, "from_the_nearest_Cu_site_A": 1.73, "Bader_charge_e": -0.97}, "over_the_lowest_form_eV": {"r²SCAN": 0.0}}, {"form": "B", "C": {"height_A": 2.66, "neighbours_A": {"Cu": [1.94, 1.96, 1.96, 1.98, 2.04, 2.14]}, "next_atom_beyond_those_A": 2.53, "Voronoi_volume_A3": 8.9, "from_the_nearest_Cu_site_A": 1.8, "Bader_charge_e": -0.96}, "over_the_lowest_form_eV": {"r²SCAN": 0.03}}], "lowest_form_over_the_lowest_state_of_C_here_eV": {"r²SCAN": 0.77, "PBEsol": 0.87, "RPBE": 0.73}}, {"defect": "C as an interstitial", "searched": {"PET-MAD": {"starts": 95, "forms": 20, "paths": 155}, "r²SCAN": {"forms": 6, "paths": 5, "further_tops_looked_at": 5}}, "forms": [{"form": "A", "C": {"height_A": 2.66, "neighbours_A": {"Cu": [1.96, 1.96, 1.98, 1.98, 2.0, 2.01]}, "next_atom_beyond_those_A": 2.32, "Voronoi_volume_A3": 7.2, "Bader_charge_e": -1.04}, "over_the_lowest_form_eV": {"r²SCAN": 0.0}}, {"form": "B", "C": {"height_A": 1.65, "neighbours_A": {"Cu": [1.91, 1.91, 1.96, 1.96, 1.97, 1.97]}, "next_atom_beyond_those_A": 3.07, "Voronoi_volume_A3": 7.5, "Bader_charge_e": -1.0}, "over_the_lowest_form_eV": {"r²SCAN": 0.0}}, {"form": "C", "C": {"height_A": 1.64, "neighbours_A": {"Cu": [1.87, 1.87, 1.98, 1.99, 2.01, 2.02]}, "next_atom_beyond_those_A": 3.0, "Voronoi_volume_A3": 7.6, "Bader_charge_e": -1.0}, "over_the_lowest_form_eV": {"r²SCAN": 0.4}}, {"form": "D", "C": {"height_A": 0.67, "neighbours_A": {"Cu": [1.87, 1.87, 1.94, 1.95, 1.96, 1.96]}, "next_atom_beyond_those_A": 3.04, "Voronoi_volume_A3": 7.2, "Bader_charge_e": -0.99}, "over_the_lowest_form_eV": {"r²SCAN": 0.42}}, {"form": "E", "C": {"height_A": 2.42, "neighbours_A": {"Cu": [1.9, 1.9, 1.9, 1.9, 1.91, 1.95]}, "next_atom_beyond_those_A": 3.09, "Voronoi_volume_A3": 7.0, "Bader_charge_e": -0.99}, "over_the_lowest_form_eV": {"r²SCAN": 0.44}}, {"form": "F", "C": {"height_A": 0.94, "neighbours_A": {"Cu": [1.89, 1.89, 1.91, 1.91, 1.93, 1.93]}, "next_atom_beyond_those_A": 3.04, "Voronoi_volume_A3": 7.0, "Bader_charge_e": -1.0}, "over_the_lowest_form_eV": {"r²SCAN": 0.53}}], "lowest_form_over_the_lowest_state_of_C_here_eV": {"r²SCAN": 0.0, "PBEsol": 0.0, "RPBE": 0.0}, "main_hops": [{"hop": 1, "between_forms": ["B", "C"], "atoms_that_move_A": [["C", 1.29]], "C_at_the_top": {"height_A": 1.64, "neighbours_A": {"Cu": [1.87, 1.87, 1.98, 1.99, 2.01, 2.02]}, "next_atom_beyond_those_A": 3.0, "Voronoi_volume_A3": 7.6, "Bader_charge_e": -1.0}, "top": "Its higher end, as no barrier was found between the two.", "top_over_its_two_ends_eV": {"r²SCAN": [0.4, 0.0]}, "top_over_the_lowest_form_eV": {"r²SCAN": 0.4}}, {"hop": 2, "between_forms": ["E", "D"], "atoms_that_move_A": [["C", 1.89]], "C_at_the_top": {"height_A": 1.6, "neighbours_A": {"Cu": [1.85, 1.85, 1.99, 2.03, 2.16]}, "next_atom_beyond_those_A": 2.44, "Voronoi_volume_A3": 8.2, "Bader_charge_e": -0.93}, "top_over_its_two_ends_eV": {"r²SCAN": [0.58, 0.6]}, "top_over_the_lowest_form_eV": {"r²SCAN": 1.02}}, {"hop": 3, "between_forms": ["A", "F"], "atoms_that_move_A": [["C", 3.0]], "C_at_the_top": {"height_A": 1.95, "neighbours_A": {"Cu": [1.85, 1.88, 1.96, 1.99, 2.23, 2.32]}, "next_atom_beyond_those_A": 2.63, "Voronoi_volume_A3": 8.3, "Bader_charge_e": -0.92}, "top_over_its_two_ends_eV": {"r²SCAN": [1.22, 0.68]}, "top_over_the_lowest_form_eV": {"r²SCAN": 1.22}}, {"hop": 4, "between_forms": ["F", "D"], "atoms_that_move_A": [["C", 2.42]], "C_at_the_top": {"height_A": 0.26, "neighbours_A": {"Cu": [1.82, 1.83, 2.0, 2.08, 2.11, 2.31]}, "next_atom_beyond_those_A": 2.6, "Voronoi_volume_A3": 8.0, "Bader_charge_e": -0.94}, "top_over_its_two_ends_eV": {"r²SCAN": [0.73, 0.84]}, "top_over_the_lowest_form_eV": {"r²SCAN": 1.26}}, {"hop": 5, "between_forms": ["A", "E"], "atoms_that_move_A": [["C", 2.46]], "C_at_the_top": {"height_A": 1.86, "neighbours_A": {"Cu": [1.83, 1.84, 1.94, 1.95]}, "next_atom_beyond_those_A": 2.31, "Voronoi_volume_A3": 8.3, "Bader_charge_e": -0.91}, "top_over_its_two_ends_eV": {"r²SCAN": [1.5, 1.06]}, "top_over_the_lowest_form_eV": {"r²SCAN": 1.5}}], "lowest_route_along_[1-10]": {"hops_in_a_repeat": 2, "repeat_A": {"[1-10]": 2.53, "[55-2]": 0.0}, "highest_hop": 1, "migration_barrier_eV": {"r²SCAN": 0.4, "PBEsol": 0.45, "RPBE": 0.34}}, "lowest_route_along_[55-2]": {"hops_in_a_repeat": 8, "repeat_A": {"[1-10]": 5.06, "[55-2]": 13.14}, "highest_hop": 5, "migration_barrier_eV": {"r²SCAN": 1.5, "PBEsol": 1.58, "RPBE": 1.33}}}], "result": {"in the perfect crystal": {"carried_in_r²SCAN_by": "C as an interstitial", "activation_energy_eV": {"r²SCAN": 1.16, "PBEsol": 1.2, "RPBE": 1.06}}, "along [1-10]": {"carried_in_r²SCAN_by": "C as an interstitial", "activation_energy_eV": {"r²SCAN": 0.4, "PBEsol": 0.45, "RPBE": 0.34}}, "along [55-2]": {"carried_in_r²SCAN_by": "C as an interstitial", "activation_energy_eV": {"r²SCAN": 1.5, "PBEsol": 1.58, "RPBE": 1.33}}, "segregation_energy_eV_negative_if_bound": {"r²SCAN": -0.55, "PBEsol": -0.58, "RPBE": -0.41}, "easiest_top_over_the_lowest_state_in_the_perfect_crystal_eV": {"r²SCAN": -0.15, "PBEsol": -0.14, "RPBE": -0.06}, "easiest_direction_less_the_perfect_crystal_eV": {"r²SCAN": -0.76, "PBEsol": -0.75, "RPBE": -0.72}, "agreement": "The methods agree on the sign. In r²SCAN, PBEsol and RPBE the activation energy is lower along the boundary. They span 0.04 eV, or 5% of the largest.", "with_the_segregation_energy_counted": {"about": "That difference plus the segregation energy is the change in the activation energy of the flux of C, while it's dilute and in equilibrium with the perfect crystal. A strongly bound one soon fills its sites, and then gains less.", "easiest_direction_less_the_perfect_crystal_eV": {"r²SCAN": -1.31, "PBEsol": -1.34, "RPBE": -1.12}, "agreement": "The methods agree on the sign. In r²SCAN, PBEsol and RPBE that flux has a lower activation energy along the boundary. They span 0.22 eV, or 16% of the largest."}, "log10_rates": {"about": "The common logarithm of (kT/h) exp(−E/kT), per second, with that activation energy as E. The prefactor is assumed, and entropies and correlation are left out, so it may be off by a few powers of ten.", "at_100_C": {"easiest direction": {"r²SCAN": 7.5, "PBEsol": 6.8, "RPBE": 8.3, "spread": 1.5}, "perfect crystal": {"r²SCAN": -2.8, "PBEsol": -3.3, "RPBE": -1.4, "spread": 1.9}}, "at_400_C": {"easiest direction": {"r²SCAN": 10.2, "PBEsol": 9.8, "RPBE": 10.6, "spread": 0.8}, "perfect crystal": {"r²SCAN": 4.5, "PBEsol": 4.2, "RPBE": 5.2, "spread": 1.0}}}}, "structures": {"of": "C as an interstitial, at the boundary, relaxed in r²SCAN", "cell_A": [[7.5851, 0.0, 0.0], [0.0, 13.1378, 0.0], [0.0, 0.0, 24.9664]], "boundary_at_z_A": 12.48, "symbols": "Cu Cu Cu Cu Cu Cu Cu Cu Cu Cu Cu Cu Cu Cu Cu Cu Cu Cu Cu Cu Cu Cu Cu Cu Cu Cu Cu Cu Cu Cu Cu Cu Cu Cu Cu Cu Cu Cu Cu Cu Cu Cu Cu Cu Cu Cu Cu Cu Cu Cu Cu Cu Cu Cu Cu Cu Cu Cu Cu Cu Cu Cu Cu Cu Cu Cu Cu Cu Cu Cu Cu Cu Cu Cu Cu Cu Cu Cu Cu Cu Cu Cu Cu Cu Cu Cu Cu Cu Cu Cu Cu Cu Cu Cu Cu Cu Cu Cu Cu Cu Cu Cu Cu Cu Cu Cu Cu Cu Cu Cu Cu Cu Cu Cu Cu Cu Cu Cu Cu Cu Cu Cu Cu Cu Cu Cu Cu Cu Cu Cu Cu Cu Cu Cu Cu Cu Cu Cu Cu Cu Cu Cu Cu Cu Cu Cu Cu Cu Cu Cu Cu Cu Cu Cu Cu Cu Cu Cu Cu Cu Cu Cu Cu Cu Cu Cu Cu Cu Cu Cu Cu Cu Cu Cu Cu Cu Cu Cu Cu Cu Cu Cu Cu Cu Cu Cu Cu Cu Cu Cu Cu Cu Cu Cu Cu Cu Cu Cu Cu Cu Cu Cu Cu Cu Cu Cu Cu Cu Cu Cu Cu Cu Cu Cu Cu Cu C", "lowest_form_A": [[0.0, 7.56, 0.28], [1.26, 2.94, 0.72], [0.0, 10.71, 0.96], [1.26, 5.5, 1.0], [1.26, 12.79, 1.4], [1.26, 6.22, 23.57], [1.26, 12.07, 23.96], [0.0, 4.14, 24.01], [1.26, 9.51, 24.25], [0.0, 0.99, 24.68], [2.53, 7.56, 0.28], [3.79, 2.94, 0.72], [2.53, 10.71, 0.96], [3.79, 5.5, 1.0], [3.79, 12.79, 1.4], [3.79, 6.22, 23.57], [3.79, 12.07, 23.96], [2.53, 4.14, 24.01], [3.79, 9.51, 24.25], [2.53, 0.99, 24.68], [5.06, 7.56, 0.28], [6.32, 2.94, 0.72], [5.06, 10.71, 0.96], [6.32, 5.5, 1.0], [6.32, 12.79, 1.4], [6.32, 6.22, 23.57], [6.32, 12.07, 23.96], [5.06, 4.14, 24.01], [6.32, 9.51, 24.25], [5.06, 0.99, 24.68], [1.26, 8.72, 2.04], [0.0, 1.59, 2.29], [0.0, 4.09, 2.63], [-0.0, 6.68, 3.0], [1.26, 10.98, 3.09], [1.26, 0.14, 3.81], [-0.0, 9.15, 4.18], [1.26, 2.55, 4.23], [1.26, 4.98, 4.59], [-0.0, 11.64, 5.16], [1.26, 7.34, 5.22], [-0.0, 0.91, 5.81], [1.26, 9.88, 6.25], [-0.01, 3.29, 6.24], [-0.01, 5.67, 6.65], [1.26, 12.4, 7.24], [-0.01, 8.1, 7.28], [1.25, 1.61, 7.88], [1.25, 4.04, 8.24], [-0.01, 10.62, 8.31], [1.29, 6.45, 8.64], [1.3, 8.8, 9.36], [-0.01, 13.06, 9.48], [-0.01, 2.51, 9.86], [-0.02, 5.0, 10.2], [1.25, 11.02, 10.45], [1.32, 6.9, 11.17], [1.25, 1.08, 11.48], [-0.02, 8.99, 11.52], [1.25, 3.64, 11.77], [-0.01, 12.16, 12.21], [-0.02, 5.57, 12.82], [1.24, 10.19, 13.2], [-0.02, 2.44, 13.45], [1.25, 7.64, 13.53], [1.25, 0.36, 13.88], [1.25, 4.42, 14.56], [-0.02, 11.56, 14.78], [-0.01, 9.06, 15.13], [-0.01, 6.47, 15.51], [1.25, 2.17, 15.58], [1.25, 13.01, 16.31], [-0.01, 3.99, 16.68], [1.25, 10.6, 16.73], [1.26, 8.17, 17.09], [-0.01, 1.51, 17.66], [1.26, 5.81, 17.73], [-0.01, 12.24, 18.31], [1.26, 3.28, 18.74], [-0.01, 9.86, 18.73], [-0.0, 7.47, 19.15], [1.25, 0.76, 19.74], [-0.0, 5.06, 19.8], [1.26, 11.54, 20.37], [1.26, 9.11, 20.73], [-0.0, 2.57, 20.81], [1.27, 6.7, 21.15], [1.26, 4.4, 21.88], [-0.0, 0.11, 21.97], [-0.0, 10.65, 22.34], [0.0, 8.16, 22.68], [1.26, 2.15, 22.94], [3.79, 8.72, 2.04], [2.53, 1.59, 2.28], [2.53, 4.09, 2.63], [2.52, 6.68, 3.0], [3.79, 10.98, 3.09], [3.79, 0.14, 3.82], [2.52, 9.15, 4.17], [3.79, 2.54, 4.23], [3.79, 4.98, 4.59], [2.52, 11.64, 5.16], [3.79, 7.33, 5.21], [2.52, 0.92, 5.81], [3.79, 9.88, 6.23], [2.52, 3.3, 6.23], [2.52, 5.68, 6.65], [3.78, 12.4, 7.23], [2.53, 8.1, 7.28], [3.78, 1.62, 7.88], [3.78, 4.05, 8.24], [2.52, 10.61, 8.3], [3.78, 6.45, 8.66], [3.78, 8.76, 9.38], [2.52, 13.05, 9.47], [2.52, 2.49, 9.85], [2.53, 4.97, 10.2], [3.78, 11.01, 10.45], [3.78, 6.92, 11.11], [3.78, 1.07, 11.48], [2.53, 9.03, 11.54], [3.77, 3.61, 11.78], [2.52, 12.15, 12.21], [2.52, 5.56, 12.81], [3.78, 10.21, 13.22], [2.51, 2.44, 13.46], [3.78, 7.65, 13.49], [3.78, 0.36, 13.89], [3.78, 4.42, 14.56], [2.5, 11.56, 14.78], [2.52, 9.06, 15.13], [2.52, 6.47, 15.5], [3.78, 2.16, 15.59], [3.78, 13.01, 16.31], [2.52, 3.99, 16.68], [3.78, 10.61, 16.73], [3.78, 8.17, 17.1], [2.52, 1.51, 17.66], [3.79, 5.81, 17.73], [2.52, 12.24, 18.31], [3.78, 3.28, 18.74], [2.52, 9.86, 18.73], [2.52, 7.47, 19.16], [3.78, 0.76, 19.74], [2.53, 5.06, 19.8], [3.79, 11.54, 20.37], [3.79, 9.11, 20.73], [2.53, 2.57, 20.8], [3.8, 6.7, 21.15], [3.79, 4.4, 21.88], [2.52, 0.11, 21.97], [2.53, 10.65, 22.34], [2.53, 8.16, 22.68], [3.79, 2.15, 22.94], [6.32, 8.72, 2.04], [5.06, 1.59, 2.28], [5.06, 4.09, 2.63], [5.06, 6.68, 3.0], [6.32, 10.98, 3.09], [6.32, 0.14, 3.81], [5.06, 9.15, 4.17], [6.32, 2.55, 4.23], [6.32, 4.98, 4.59], [5.06, 11.64, 5.16], [6.32, 7.34, 5.23], [5.06, 0.92, 5.81], [6.31, 9.88, 6.25], [5.05, 3.3, 6.23], [5.04, 5.68, 6.65], [6.31, 12.4, 7.24], [5.03, 8.1, 7.28], [6.31, 1.61, 7.88], [6.31, 4.04, 8.24], [5.04, 10.61, 8.31], [6.26, 6.44, 8.64], [6.25, 8.8, 9.36], [5.04, 13.05, 9.47], [5.04, 2.49, 9.85], [5.02, 4.96, 10.2], [6.31, 11.02, 10.45], [6.24, 6.89, 11.17], [6.31, 1.08, 11.48], [5.02, 9.02, 11.54], [6.31, 3.64, 11.77], [5.04, 12.15, 12.21], [5.03, 5.56, 12.81], [6.31, 10.19, 13.2], [5.04, 2.44, 13.46], [6.3, 7.64, 13.53], [6.31, 0.36, 13.88], [6.3, 4.42, 14.56], [5.04, 11.56, 14.78], [5.04, 9.06, 15.13], [5.04, 6.47, 15.5], [6.3, 2.17, 15.59], [6.3, 13.01, 16.31], [5.05, 3.99, 16.68], [6.31, 10.61, 16.73], [6.31, 8.17, 17.09], [5.04, 1.51, 17.66], [6.31, 5.81, 17.73], [5.05, 12.24, 18.31], [6.31, 3.28, 18.74], [5.05, 9.86, 18.73], [5.05, 7.47, 19.16], [6.31, 0.76, 19.74], [5.06, 5.06, 19.8], [6.32, 11.54, 20.37], [6.32, 9.11, 20.73], [5.05, 2.57, 20.8], [6.32, 6.7, 21.15], [6.32, 4.4, 21.88], [5.05, 0.11, 21.97], [5.06, 10.65, 22.34], [5.06, 8.16, 22.68], [6.32, 2.15, 22.94], [-0.02, 7.4, 9.82]], "top_of_the_easiest_route_A": [[0.0, 7.56, 0.28], [1.26, 2.94, 0.72], [0.0, 10.71, 0.96], [1.26, 5.5, 1.0], [1.26, 12.79, 1.4], [1.26, 6.22, 23.57], [1.26, 12.07, 23.96], [0.0, 4.14, 24.01], [1.26, 9.51, 24.25], [0.0, 0.99, 24.68], [2.53, 7.56, 0.28], [3.79, 2.94, 0.72], [2.53, 10.71, 0.96], [3.79, 5.5, 1.0], [3.79, 12.79, 1.4], [3.79, 6.22, 23.57], [3.79, 12.07, 23.96], [2.53, 4.14, 24.01], [3.79, 9.51, 24.25], [2.53, 0.99, 24.68], [5.06, 7.56, 0.28], [6.32, 2.94, 0.72], [5.06, 10.71, 0.96], [6.32, 5.5, 1.0], [6.32, 12.79, 1.4], [6.32, 6.22, 23.57], [6.32, 12.07, 23.96], [5.06, 4.14, 24.01], [6.32, 9.51, 24.25], [5.06, 0.99, 24.68], [1.26, 8.73, 2.01], [0.0, 1.6, 2.28], [-0.0, 4.11, 2.63], [-0.0, 6.7, 3.0], [1.27, 10.98, 3.07], [1.26, 0.15, 3.8], [-0.0, 9.14, 4.13], [1.26, 2.58, 4.22], [1.26, 5.02, 4.6], [0.0, 11.64, 5.12], [1.26, 7.37, 5.24], [-0.0, 0.97, 5.77], [1.26, 9.87, 6.18], [-0.01, 3.38, 6.22], [-0.01, 5.74, 6.7], [1.28, 12.43, 7.1], [-0.01, 8.14, 7.33], [1.28, 1.74, 7.76], [1.25, 4.12, 8.27], [-0.01, 10.63, 8.19], [1.25, 6.53, 8.72], [1.25, 8.85, 9.39], [-0.01, 13.22, 9.05], [-0.01, 2.53, 9.81], [-0.02, 5.05, 10.24], [1.24, 11.21, 10.33], [1.25, 7.06, 11.14], [1.25, 0.95, 11.46], [-0.02, 9.18, 11.5], [1.25, 3.58, 11.75], [-0.01, 11.82, 12.49], [-0.02, 5.55, 12.72], [1.27, 9.96, 13.4], [-0.02, 2.36, 13.41], [1.25, 7.51, 13.6], [1.25, 0.28, 13.91], [1.25, 4.37, 14.47], [-0.02, 11.45, 14.88], [-0.01, 8.93, 15.25], [-0.01, 6.36, 15.56], [1.25, 2.12, 15.54], [1.25, 12.97, 16.33], [-0.01, 3.96, 16.63], [1.26, 10.54, 16.79], [1.26, 8.1, 17.17], [-0.01, 1.49, 17.64], [1.26, 5.74, 17.77], [-0.01, 12.21, 18.32], [1.26, 3.26, 18.72], [-0.01, 9.82, 18.77], [-0.0, 7.42, 19.2], [1.26, 0.75, 19.72], [-0.0, 5.01, 19.83], [1.26, 11.53, 20.38], [1.26, 9.09, 20.76], [-0.0, 2.55, 20.8], [1.27, 6.67, 21.18], [1.26, 4.38, 21.89], [-0.0, 0.1, 21.96], [0.0, 10.65, 22.34], [0.0, 8.15, 22.69], [1.26, 2.13, 22.93], [3.79, 8.73, 2.01], [2.53, 1.6, 2.28], [2.53, 4.11, 2.63], [2.53, 6.7, 3.0], [3.79, 10.98, 3.07], [3.79, 0.15, 3.79], [2.53, 9.14, 4.14], [3.79, 2.59, 4.21], [3.79, 5.03, 4.6], [2.54, 11.64, 5.11], [3.79, 7.37, 5.24], [2.54, 0.97, 5.75], [3.79, 9.87, 6.19], [2.53, 3.37, 6.22], [2.52, 5.74, 6.7], [3.79, 12.44, 7.15], [2.52, 8.14, 7.33], [3.78, 1.7, 7.8], [3.78, 4.11, 8.27], [2.51, 10.64, 8.23], [3.78, 6.52, 8.71], [3.78, 8.84, 9.38], [2.54, 13.15, 9.28], [2.52, 2.5, 9.84], [2.51, 5.05, 10.24], [3.78, 11.18, 10.32], [3.78, 7.06, 11.13], [3.78, 0.93, 11.42], [2.51, 9.22, 11.47], [3.77, 3.58, 11.75], [2.53, 11.94, 12.3], [2.52, 5.56, 12.72], [3.78, 10.03, 13.36], [2.51, 2.33, 13.38], [3.78, 7.55, 13.57], [3.78, 0.27, 13.87], [3.78, 4.36, 14.46], [2.51, 11.48, 14.84], [2.52, 8.94, 15.24], [2.52, 6.37, 15.55], [3.78, 2.12, 15.53], [3.78, 12.98, 16.31], [2.52, 3.96, 16.63], [3.78, 10.55, 16.77], [3.78, 8.1, 17.18], [2.52, 1.5, 17.63], [3.79, 5.74, 17.76], [2.52, 12.21, 18.32], [3.79, 3.26, 18.72], [2.52, 9.82, 18.78], [2.52, 7.42, 19.2], [3.78, 0.75, 19.72], [2.53, 5.01, 19.83], [3.79, 11.53, 20.38], [3.79, 9.09, 20.76], [2.53, 2.55, 20.79], [3.8, 6.67, 21.18], [3.79, 4.38, 21.89], [2.52, 0.1, 21.96], [2.53, 10.65, 22.34], [2.53, 8.15, 22.69], [3.79, 2.13, 22.93], [6.32, 8.73, 2.01], [5.06, 1.6, 2.28], [5.06, 4.11, 2.63], [5.06, 6.7, 3.0], [6.32, 10.98, 3.07], [6.32, 0.15, 3.8], [5.05, 9.14, 4.14], [6.32, 2.58, 4.22], [6.32, 5.02, 4.6], [5.05, 11.64, 5.11], [6.31, 7.37, 5.24], [5.04, 0.97, 5.75], [6.31, 9.87, 6.18], [5.04, 3.37, 6.22], [5.05, 5.74, 6.7], [6.29, 12.43, 7.1], [5.04, 8.14, 7.33], [6.29, 1.74, 7.76], [6.31, 4.12, 8.27], [5.05, 10.64, 8.23], [6.31, 6.53, 8.71], [6.31, 8.85, 9.39], [5.03, 13.14, 9.29], [5.04, 2.5, 9.84], [5.04, 5.05, 10.24], [6.32, 11.19, 10.33], [6.3, 7.06, 11.14], [6.29, 0.96, 11.46], [5.04, 9.22, 11.47], [6.3, 3.58, 11.75], [5.03, 11.94, 12.3], [5.04, 5.56, 12.72], [6.28, 9.97, 13.4], [5.04, 2.34, 13.38], [6.31, 7.51, 13.59], [6.3, 0.28, 13.91], [6.3, 4.38, 14.47], [5.04, 11.48, 14.83], [5.03, 8.94, 15.24], [5.04, 6.37, 15.55], [6.3, 2.13, 15.54], [6.3, 12.97, 16.33], [5.04, 3.96, 16.63], [6.3, 10.54, 16.79], [6.31, 8.1, 17.17], [5.04, 1.5, 17.63], [6.31, 5.74, 17.77], [5.04, 12.21, 18.32], [6.31, 3.26, 18.72], [5.05, 9.82, 18.78], [5.06, 7.42, 19.2], [6.31, 0.75, 19.72], [5.06, 5.01, 19.83], [6.32, 11.53, 20.38], [6.32, 9.09, 20.76], [5.06, 2.55, 20.79], [6.32, 6.67, 21.18], [6.32, 4.38, 21.89], [5.05, 0.1, 21.96], [5.06, 10.65, 22.34], [5.06, 8.15, 22.69], [6.32, 2.13, 22.93], [-0.03, 12.7, 10.85]]}, "run_times": ["search for forms and paths on the learned potential PET-MAD, 10 runs (108 to 217 atoms): 2 to 382 s each on 8 vCPUs (AMD EPYC, Intel Xeon).", "search for forms and paths on the learned potential PET-MAD (217 atoms): 4,046 s on 16 vCPUs (AMD EPYC).", "force constants on the learned potential PET-MAD, from which DFT's optimiser starts, 6 runs (216 to 217 atoms): 87 to 318 s each on 8 vCPUs (AMD EPYC, Intel Xeon).", "r²SCAN relaxations of forms, paths and saddles in the DFT code, 7 runs (216 to 217 atoms): 13 to 77 s each on one H100.", "r²SCAN single point, with a search for lower electronic states, in the DFT code, 15 runs (108 to 217 atoms): 36 to 88 s each on one H100.", "PBEsol stresses of the perfect crystal, for its lattice, in the DFT code (1 atoms): 4 s on 16 vCPUs (AMD EPYC).", "PBEsol single point, with a search for lower electronic states, in the DFT code, 6 runs (216 to 217 atoms): 29 to 39 s each on one H100.", "RPBE stresses of the perfect crystal, for its lattice, in the DFT code (1 atoms): 5 s on 16 vCPUs (AMD EPYC).", "RPBE single point, with a search for lower electronic states, in the DFT code, 6 runs (216 to 217 atoms): 30 to 40 s each on one H100.", "r²SCAN single point, with a search for lower electronic states, in the DFT code (216 atoms): 52 s on one H200.", "PBEsol single point, with a search for lower electronic states, in the DFT code (216 atoms): 416 s on 32 vCPUs (Intel Xeon).", "RPBE single point, with a search for lower electronic states, in the DFT code (216 atoms): 624 s on 32 vCPUs (AMD EPYC).", "r²SCAN relaxations of forms, paths and saddles in the DFT code, 3 runs (108 to 109 atoms): 204 to 756 s each on 8 vCPUs (AMD EPYC, Intel Xeon).", "PBEsol single point, with a search for lower electronic states, in the DFT code, 4 runs (108 to 109 atoms): 364 to 705 s each on 8 vCPUs (AMD EPYC, AMD EPYC 9755, Intel Xeon).", "RPBE single point, with a search for lower electronic states, in the DFT code, 4 runs (108 to 109 atoms): 389 to 786 s each on 8 vCPUs (AMD EPYC, AMD EPYC 9755).", "r²SCAN single point, with a search for lower electronic states, in the DFT code (108 atoms): 371 s on 16 vCPUs (AMD EPYC)."]}